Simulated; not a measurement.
{"reaction": "Al(CH3CH(CH3)O)(CH3)2 + CH3 → Al(CH3CH(CH3)O)(CH2)(CH3) + CH4", "what": "Abstraction in the gas: CH3 takes H from C.", "abbreviations": {"CH3CH(CH3)O": "isopropoxide"}, "about": "One reaction of two uncharged molecules in the gas. The first is a precursor for atomic layer or chemical vapour deposition, a fragment of one or the product of its earlier exchanges, and the other a co-reactant, etchant, by-product or radical that it may meet. Such reactions run where doses overlap, and are only analogues of those on a surface. The reaction was listed by rule, so the same pair may react faster in another way, and its molecules may never have been made. Each is taken as a monomer, though some, such as BH3 and many of Al's, dimerise. Formulas show which atoms are joined, and no multiple bonds.", "method": {"program": "PySCF 2.15.1, in Gaussian basis sets with density fitting. Elements beyond Kr have scalar-relativistic core potentials, and lighter ones no relativity.", "search": "The learned potential OrbMol-v2 searched each molecule's shapes, conformers and spins. It sought the path from random guesses with the bonds half made, and by drawing the free molecules together, and followed each saddle down on both sides. Isomers of one complex are taken to interconvert freely.", "structures": "The lowest few forms of each molecule and the lowest path's saddles were relaxed in ωB97X-D3(BJ), in def2-TZVP with def2-SVP on C and H. So were that path's intermediates, and the reactants' complex and the deepest one where the potential binds them by over 34 kJ/mol, in one whole spin. That functional also gave the harmonic vibrations (by finite differences), the dipoles, the Mayer bond orders and the Hirshfeld charges, whose free atoms are spherical, spin-restricted Hartree–Fock ones.", "energies": "Single points on those structures in def2-TZVPD, with no counterpoise correction. ωB97M-V is the main method, and each molecule has the spin that is lowest in it. Open shells are unrestricted, and so is a singlet saddle, pair's complex or molecule with a partly filled d shell, where ωB97X-D3(BJ) finds that lower. Those states were tested for stability only in that functional, from which the others start. The d⁰ molecules of Cr, Ru and Os were tested too, unless a doubt says otherwise, but are taken as open shells only where all four functionals prefer that by 8 kJ/mol or more, since exact exchange favours it. Other singlet molecules are restricted and untested. r²SCAN has no exact exchange, and usually puts barriers too low. Spin–orbit coupling is left out, but for the levels of free O, OH and halogen atoms, which are from separate first-order PBE0 runs in our DFT code.", "CCSD(T)": "On restricted Hartree–Fock orbitals with a frozen core, in def2-TZVPP, plus MP2's change on going to def2-QZVPP. It isn't extrapolated to a complete basis. Transition metals' outer s and p shells, and the d shells of Ga to Br and In to I, are correlated in these valence bases with no counterpoise correction, which overbinds their saddles and complexes (by up to 26 kJ/mol, or 39%, in a few tests in MP2).", "thermal_terms": "Ideal gases at 1 bar, of rigid rotors with unscaled harmonic vibrations, each in one conformer. The entropy of modes under about 100 cm⁻¹ is damped by Grimme's formula. All the methods share these terms.", "rates": "Transition-state theory from the free reactants over each saddle, with Eckart's tunnelling. That is in series with their meeting, as hard spheres 5 Å across, and with the products' parting, by detailed balance with such a meeting (or for a single product, with its falling apart at kT/h). They're forward rates, in the limit of high pressure, with any complex in a steady state. An error of 10 kJ/mol changes one eightfold at 300 °C. The shared entropies' error can be tenfold too, and isn't in the spread."}, "known_errors": ["Against measurements on small molecules, ωB97M-V missed three of our five marks. Its reaction enthalpies are off by 7 kJ/mol on average (8%) in 27 cases with no transition metal, which passed, and by 20 (24%) in 14 with one, which missed. Its 16 rates of abstraction are off threefold on average, which passed. Its 12 other rates are off twentyfold, and their changes between like cases by 106%, which missed. The worst are its only two of transition metals: Ti(NMe2)4 with NH3 is ten million times too slow, for no known reason, and Fe(CO)4 with H2, which changes spin, 20,000 times too fast. Its 20 activation energies are off by 7 kJ/mol (42%), which missed. In that order CCSD(T), which lacks that Ti case, is off by 6%, 16%, elevenfold, eightfold and 21%. Four more cases have no calculated rate. Nearly all the rates are of silanes and germanes, and none is of Mo, W, Ru, Rh or Ir, nor of an exchange between centres, a silylation, an addition to an oxo or a transfer of O.", "In 47 random cases with a rate, most of them small, a separate search from other random starts gave one over ten times higher in 1 (2%), by 300,000 times, and over ten times lower in 2.", "DFT refines only the potential's lowest saddle for a stage, unless that fails. "], "molecules": {"Al(CH3CH(CH3)O)(CH3)2": {"spin": "singlet", "reacting_bonds": ["C–H 1.10 Å, order 0.93"], "charges_e": ["Al +0.61", "C -0.31"], "dipole_D": 0.99, "symmetry_number": 1}, "CH3": {"spin": "doublet", "dipole_D": 0.0, "symmetry_number": 6}, "Al(CH3CH(CH3)O)(CH2)(CH3)": {"spin": "doublet", "charges_e": ["Al +0.58"], "dipole_D": 1.12, "symmetry_number": 1}, "CH4": {"spin": "singlet", "reacting_bonds": ["C–H 1.10 Å, order 1.00"], "dipole_D": 0.0, "symmetry_number": 12}}, "reaction_enthalpy_at_298_K_kJ_mol": {"ωB97M-V": -24.3, "PW6B95-D3(BJ)": -26.6, "PBE0-D3(BJ)": -23.6, "r²SCAN-D4": -22.6, "CCSD(T)": -24.4, "range": "4.0 kJ/mol, 16% of their mean size", "signs": "agree"}, "of_which_zero_point_kJ_mol": 6.7, "reaction_entropy_at_298_K_J_mol_K": -12.3, "ωB97M-V_reaction_free_energy_at_1_bar_kJ_mol": {"100 °C": -19.9, "200 °C": -18.9, "300 °C": -17.9, "400 °C": -16.8}, "paths": [{"whole_spin": "doublet", "tries": 224, "path": "The lowest found. A lower one may exist.", "stages": [{"saddle_between": "the reactants' complex and the products' complex, by descents on the potential, whose saddle is like this one", "imaginary_mode_cm-1": "1703i", "enthalpy_over_the_free_reactants_at_298_K_kJ_mol": {"ωB97M-V": 47.3, "PW6B95-D3(BJ)": 36.2, "PBE0-D3(BJ)": 31.5, "r²SCAN-D4": 32.0, "range": "15.8 kJ/mol, 43% of their mean size", "signs": "agree"}, "of_which_zero_point_kJ_mol": -1.3, "entropy_at_298_K_J_mol_K": -144.3, "parting": ["C–H 1.30 Å, order 0.56"], "forming": ["C–H 1.41 Å, order 0.48"], "charge_on_the_first_reactants_atoms_e": 0.0, "spin_on_them": 0.47, "structure_Å": "Al 0.00 0.00 0.00; C -0.32 0.97 1.65; H -1.39 1.15 1.81; H 0.03 0.39 2.52; H 0.20 1.95 1.67; C 1.22 0.56 -1.39; H 1.54 -0.18 -2.14; H 0.53 1.39 -2.11; H 2.08 1.19 -1.10; C -1.48 -3.64 -0.89; H -0.84 -4.03 -0.08; H -2.50 -3.54 -0.50; H -1.48 -4.37 -1.72; C -0.96 -2.28 -1.36; H 0.07 -2.42 -1.75; C -1.82 -1.70 -2.48; H -1.41 -0.73 -2.81; H -1.85 -2.38 -3.35; H -2.85 -1.54 -2.12; O -0.94 -1.40 -0.25; C -0.12 2.31 -2.96; H -0.32 3.17 -2.32; H -1.02 1.78 -3.30; H 0.61 2.51 -3.76"}], "lowest_complexes_found": [{"what": "the reactants' complex", "enthalpy_over_the_free_reactants_at_298_K_kJ_mol": {"ωB97M-V": -22.9, "PW6B95-D3(BJ)": -28.2, "PBE0-D3(BJ)": -27.5, "r²SCAN-D4": -29.8, "range": "6.9 kJ/mol, 25% of their mean size", "signs": "agree"}, "entropy_at_298_K_J_mol_K": -135.3, "parting": ["C–H 1.10 Å, order 0.93"], "forming": ["C–H 3.38 Å, order 0.00"], "other_bonds_between_the_two": ["Al–C 2.47 Å, order 0.37"], "charge_on_the_first_reactants_atoms_e": -0.16, "spin_on_them": 0.19}]}], "rates": {"°C": [100, 200, 300, 400], "log10_rate_constant_cm3_per_molecule_and_s": {"ωB97M-V": [-19.7, -18.6, -17.8, -17.1], "PW6B95-D3(BJ)": [-18.2, -17.4, -16.7, -16.3], "PBE0-D3(BJ)": [-17.6, -16.9, -16.3, -15.9], "r²SCAN-D4": [-17.6, -16.9, -16.4, -15.9], "range": [2.1, 1.7, 1.5, 1.2]}, "ωB97M-V_log10_chance_per_collision": [-10.5, -9.4, -8.6, -8.0], "ωB97M-V_limited_at_300_°C_by": "a saddle", "ωB97M-V_tunnelling_factor_at_the_highest_saddle": [9.2, 3.6, 2.3, 1.8]}, "run_times": ["search over shapes, conformers and spins, with the learned potential OrbMol-v2, 4 runs (4 to 20 atoms): 9 to 78 s each on 4 vCPUs (AMD EPYC, Intel Xeon).", "ωB97X-D3(BJ) relaxations and vibrations, and single points in four functionals, in PySCF, 2 runs (19 to 20 atoms): 726 to 1,103 s each on 8 vCPUs (AMD EPYC).", "ωB97X-D3(BJ) relaxations and vibrations, and single points in four functionals, in PySCF, 2 runs (4 to 5 atoms): 15 to 17 s each on 4 vCPUs (AMD EPYC).", "search for a reaction's path, with the learned potential OrbMol-v2, 2 runs (24 atoms): 646 to 993 s each on 16 vCPUs (AMD EPYC).", "ωB97X-D3(BJ) saddle search and vibrations, and single points in four functionals, in PySCF (24 atoms): 1,948 s on 8 vCPUs (AMD EPYC).", "ωB97X-D3(BJ) relaxation of a complex, its vibrations, and single points in four functionals, in PySCF (24 atoms): 1,837 s on 8 vCPUs (AMD EPYC).", "CCSD(T) in a triple-zeta basis, and MP2 in that and a quadruple-zeta one, in PySCF (20 atoms): 2,099 s on 16 vCPUs (Intel Xeon).", "CCSD(T) in a triple-zeta basis, and MP2 in that and a quadruple-zeta one, in PySCF, 2 runs (4 to 5 atoms): 7 to 11 s each on 4 vCPUs (AMD EPYC).", "CCSD(T) in a triple-zeta basis, and MP2 in that and a quadruple-zeta one, in PySCF (19 atoms): 11,854 s on 32 vCPUs (Intel Xeon)."]}